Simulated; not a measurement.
{"property": "local vibrational modes of a defect", "host": "diamond", "formula": "C", "defect": "B on a site of C paired with Mg on a site of C", "symbol": "B_C–Mg_C", "charge": "-1", "space_group_of_the_host": "Fd-3m", "series": ["Local modes of B on a site of C paired with another defect, in diamond", "Local modes of B_C–Mg_C in diamond, by charge", "Local modes of B_C–Mg_C(-1) across hosts"], "method": "Every value is calculated by DFT, and not measured, in the plane-wave PAW program VASP 6.6.1, and is in the meta-GGA r²SCAN unless it's under another method's name. The cell has 96 sites, on the lattice of r²SCAN in our DFT code, with one mean-value k-point, a cutoff of 500 eV and the PAW files B_GW, C_GW_new and Mg. Its charge has a uniform background, and its forces no correction for that. Each run began with a rough one in PBEsol, from neutral atoms, whose mismatch in charge can set off a BRMIX warning there. The form and spin that it starts from were the lowest at this charge in HSE06, in a search of many sites, shapes and spins in our DFT code, on an earlier build, in which this charge is stable for some Fermi levels. That leaves out states whose carrier spreads into the host's bands. Such a search misses a lower form in about 4% of cases. r²SCAN relaxed that start, and moved the light atom (B#1) by ±0.02 Å along three axes. The other force constants began as the perfect supercell's in r²SCAN, with guessed springs for new bonds. Those that a local mode needs were then calculated, by further moves along it, until at least 95% of it lay along calculated moves. That analysis is by our own code. To compare methods, the screened hybrid HSE06 and the GGAs PBEsol and RPBE were each set to relax the defect in that cell, and to move it there along the highest of those modes, up to three (only the highest of a degenerate set), allowing for a small change in their shape. All keep that one lattice. Each method's own would change its values. There is no dispersion term, spin–orbit coupling, temperature or zero-point expansion of the lattice.", "lab_check": "For modes of heavier atoms, r²SCAN passed a check against 45 measured lines in semiconductors, with none in an oxide. It found no mode for one. Its harmonic values of the rest were 2.0% off on average and 9% at worst, and its changes between defects in one host were 8% off, with the right sign in 269 of the 270 that were over 3%. HSE06 was about 2% off, and PBEsol and RPBE 3 to 4% too low. Over both H and heavier atoms, 45 isotope shifts were 4.6% off. Most of the measured lines were read in abstracts, reviews and tables, and no mode in a gap of the host's bands was among them.", "known_error": "In 95 defects in oxides, nitrides and other crystals with wide gaps, a cell of about twice this size changed local modes by 0.5% on average and 2.6% at most, but for one that relaxed otherwise. A 2×2×2 k-mesh changed those of about 120 defects by 0.2% on average and 3% at most. Harder PAW files at 950 eV changed 115 defects' modes by 0.5% on average and 7% at most. Moving every atom changed three defects' by at most 0.2%. A mode near a band's edge can count as local in one cell and not in another, and one can be missed if it's weakly localised, above all in a gap, or if it lies mostly on a displaced neighbour. Under 1,000 cm⁻¹ HSE06's values, which come from its forces, are now and then rough. ", "definitions": "A local mode here lies outside the perfect crystal's phonon bands (over 1% above their top, or in a gap and 2.5% clear of them), and has at least 30% of its kinetic energy on the light atoms and their neighbours. The defect's other atoms may have modes of their own, which are given apart, and only where they were calculated and lie over 2% above the bands. The point group is that of the atoms within about 3 Å of the defect, to 0.05 Å. Modes that it makes degenerate are given as one, at their mean, since the cell's shape and its k-points can split them, and can lower the point group too. Wavenumbers are harmonic unless they're called anharmonic, and are for each element's commonest isotope. Whether a mode shows in infrared absorption or Raman scattering isn't calculated. A light atom's force constants and own wavenumbers are with every other atom held, along its three principal axes, and aren't lines of a spectrum. Its quartiles are those of the wavenumbers among which its kinetic energy along that axis is shared once all atoms move. Inside the host's bands these are rough, since they rest mostly on the perfect crystal's force constants, and are no sharp lines. A small v is a vacancy.", "notes": ["In its shape's description a list of an atom's neighbours stops at twelve, so more can lie within its range of lengths."], "structure_in_r²SCAN": {"shape": "One Mg lies on a 4-fold site of C, with 11 C at 1.85 to 2.59 Å and 1 B at 1.88 Å. One B lies 0.56 Å from a 4-fold site of C, with 3 C at 1.51 Å and 1 Mg at 1.88 Å. Those two atoms are 1.88 Å apart.", "point_group": "C3v", "atoms_Å": {"B#1": "0.000 0.000 0.000", "C#2": "-1.252 -0.592 -0.593", "C#3": "0.605 -0.589 1.256", "C#4": "0.602 1.258 -0.590", "Mg#5": "-1.054 1.106 1.104"}, "largest_force_left_eV/Å": 0.003}, "electrons_in_r²SCAN": {"net_spin_μB": 0, "least_gap_within_one_spin_at_the_k_point_eV": 1.47, "energies_of_other_net_spins_above_it_unrelaxed_eV": {"2 μB": 1.44}}, "top_of_the_host's_phonon_bands_in_r²SCAN": "1349 cm⁻¹, from the force constants of a perfect cell of 216 sites.", "local_modes": [{"r²SCAN_wavenumber_cm⁻¹": 1395, "degeneracy": 2, "split_in_this_cell_into_cm⁻¹": [1406, 1383], "lies": "3% above the host's phonon bands", "shares_of_its_kinetic_energy": {"B#1": 0.33, "C#2": 0.17, "C#4": 0.15, "C#3": 0.15}, "isotopes_in_r²SCAN": [{"change": "¹⁰B in place of ¹¹B at B#1", "wavenumber_cm⁻¹": 1419, "shift_cm⁻¹": 24.1}], "by_method_cm⁻¹": {"r²SCAN": 1406, "HSE06": 1419, "PBEsol": 1386, "RPBE": 1395}, "methods'_range_as_%_of_their_mean": 2.4}], "light_atoms_in_r²SCAN": [{"atom": "B#1", "neighbours_Å": {"C#2": 1.507, "C#3": 1.513, "C#4": 1.514, "Mg#5": 1.885}, "principal_axes": [{"axis": "0.81 0.37 0.46", "force_constant_eV/Å²": 44.7, "own_wavenumber_cm⁻¹": 1051, "quartiles_cm⁻¹": [650, 1000, 1410]}, {"axis": "-0.05 -0.73 0.68", "force_constant_eV/Å²": 42.9, "own_wavenumber_cm⁻¹": 1030, "quartiles_cm⁻¹": [640, 970, 1380]}, {"axis": "-0.59 0.57 0.58", "force_constant_eV/Å²": 32.4, "own_wavenumber_cm⁻¹": 895, "quartiles_cm⁻¹": [810, 970, 990]}]}], "bonds_by_method_Å": {"mean from B#1 to C#2, C#3 and C#4": {"r²SCAN": 1.512, "HSE06": 1.516, "PBEsol": 1.517, "RPBE": 1.515}}, "host_crystal": {"primitive_cell_Å": ["0.0000 1.7799 -1.7799", "-1.7799 -1.7799 0.0000", "0.0000 1.7799 1.7799"], "supercell_matrices": {"96 sites": [[2, 4, 4], [0, 4, 1], [-2, 0, 3]]}}, "run_times": ["r²SCAN relaxation, force constants and local modes, in VASP, in the small cell (96 atoms): 1,217 s on 16 vCPUs (Intel Xeon).", "HSE06 relaxation and displacements, in VASP, in the small cell (96 atoms): 1,069 s on 16 vCPUs (AMD EPYC).", "PBEsol relaxation and displacements, in VASP, in the small cell (96 atoms): 136 s on 16 vCPUs (AMD EPYC).", "RPBE relaxation and displacements, in VASP, in the small cell (96 atoms): 185 s on 16 vCPUs (AMD EPYC).", "r²SCAN single point at another spin, in VASP, in the small cell (96 atoms): 199 s on 16 vCPUs (AMD EPYC)."]}